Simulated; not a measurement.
{"series": "Diffusion of Be along grain boundaries of Cu (fcc)", "what_changes": "the boundary", "about": "These values are gathered from the members' own records, and the series may have further members that aren't given here. A pair of members is compared in the methods that have both. The methods disagree on it if two put it in opposite orders, each by more than any stated margin, and it's otherwise too close to tell if one is within that margin. Signs are counted likewise. A percentage is null where the mean size is within the margin. Agreement between methods doesn't show that they're right.", "quantities": [{"quantity": "activation energy in the easiest direction, in eV", "methods_and_checks": ["r²SCAN forms and saddles in the DFT code, from a learned potential's search, with the other methods as single points on those structures, scaled to their own lattices. They're at 0 K, with one defect in a small periodic cell. Each activation energy counts from the lowest state in its own cell, so a boundary that binds the mover can have a higher one than the crystal and still carry more. H, B, C, N and O were made to travel only as interstitials. This sort missed its lab check, of activation energies in metals. Differences between guests in one metal were off by 0.41 eV, or 148% of their measured size. Differences between metals' self-diffusion were off by 0.50 eV, or 54% of their measured size. Most guests' measurements are of the triple product, which includes segregation, and were compared with the route's top over the guest in the perfect crystal. The median of three of our higher-energy boundaries stood for a polycrystal. Each was taken in its easiest direction, though a real polycrystal needs the harder ones too."], "members": [{"member": "Σ3 (111)[1-10] symmetric tilt boundary", "r²SCAN": 1.77, "PBEsol": 1.86, "RPBE": 1.55}, {"member": "Σ11 (113)[1-10] symmetric tilt boundary", "r²SCAN": 1.4, "PBEsol": 1.5, "RPBE": 1.22}, {"member": "Σ3 (112)[1-10] symmetric tilt boundary", "note": "For Be as an interstitial, or on a site beside an interstitial Cu atom, at the boundary: in this narrow cell it can travel through its periodic image, by a closed row of displaced atoms or by leaving a part of itself behind, which is no lone defect's route. Such forms, and the hops whose proposed paths do so, were set aside. For Be as an interstitial, or on a site beside an interstitial Cu atom, at the boundary: at its highest point along [1-10] the two sides have sheared by 0.7 Å, which one defect couldn't do to a wide boundary, so that barrier may depend on the cell's width.", "r²SCAN": 1.13, "PBEsol": 1.14, "RPBE": 0.94}, {"member": "Σ5 (310)[001] symmetric tilt boundary", "r²SCAN": 0.79, "PBEsol": 0.77, "RPBE": 0.72}, {"member": "Σ5 (210)[001] symmetric tilt boundary", "r²SCAN": 0.94, "PBEsol": 0.92, "RPBE": 0.84}], "agreement": {"margin": 0.05, "all methods": {"on_each_member's_sign": {"agree": 5, "disagree": 0}, "on_each_pair's_order": {"agree": 10, "disagree": 0}}, "PBEsol against r²SCAN": {"on_each_member's_sign": {"agree": 5, "disagree": 0}, "on_each_pair's_order": {"agree": 10, "disagree": 0}, "mean_difference": 0.032, "mean_absolute_difference_as_percent_of_the_mean_size": 4.0, "mean_absolute_difference_in_changes_between_members_as_percent_of_their_mean_size": 14.5}, "RPBE against r²SCAN": {"on_each_member's_sign": {"agree": 5, "disagree": 0}, "on_each_pair's_order": {"agree": 10, "disagree": 0}, "mean_difference": -0.152, "mean_absolute_difference_as_percent_of_the_mean_size": 12.6, "mean_absolute_difference_in_changes_between_members_as_percent_of_their_mean_size": 16.1}}}, {"quantity": "segregation energy of the lowest state, in eV (negative where it's bound)", "methods_and_checks": ["r²SCAN forms and saddles in the DFT code, from a learned potential's search, with the other methods as single points on those structures, scaled to their own lattices. They're at 0 K, with one defect in a small periodic cell. Each activation energy counts from the lowest state in its own cell, so a boundary that binds the mover can have a higher one than the crystal and still carry more. H, B, C, N and O were made to travel only as interstitials. This sort missed its lab check, of activation energies in metals. Differences between guests in one metal were off by 0.41 eV, or 148% of their measured size. Differences between metals' self-diffusion were off by 0.50 eV, or 54% of their measured size. Most guests' measurements are of the triple product, which includes segregation, and were compared with the route's top over the guest in the perfect crystal. The median of three of our higher-energy boundaries stood for a polycrystal. Each was taken in its easiest direction, though a real polycrystal needs the harder ones too."], "members": [{"member": "Σ3 (111)[1-10] symmetric tilt boundary", "r²SCAN": -0.01, "PBEsol": -0.01, "RPBE": -0.01}, {"member": "Σ11 (113)[1-10] symmetric tilt boundary", "r²SCAN": -0.01, "PBEsol": -0.03, "RPBE": -0.01}, {"member": "Σ3 (112)[1-10] symmetric tilt boundary", "note": "For Be as an interstitial, or on a site beside an interstitial Cu atom, at the boundary: in this narrow cell it can travel through its periodic image, by a closed row of displaced atoms or by leaving a part of itself behind, which is no lone defect's route. Such forms, and the hops whose proposed paths do so, were set aside. For Be as an interstitial, or on a site beside an interstitial Cu atom, at the boundary: at its highest point along [1-10] the two sides have sheared by 0.7 Å, which one defect couldn't do to a wide boundary, so that barrier may depend on the cell's width.", "r²SCAN": -0.22, "PBEsol": -0.23, "RPBE": -0.22}, {"member": "Σ5 (310)[001] symmetric tilt boundary", "r²SCAN": -0.51, "PBEsol": -0.54, "RPBE": -0.51}, {"member": "Σ5 (210)[001] symmetric tilt boundary", "r²SCAN": -0.5, "PBEsol": -0.53, "RPBE": -0.5}], "agreement": {"margin": 0.05, "all methods": {"on_each_member's_sign": {"agree": 3, "disagree": 0, "too_close_to_tell": 2}, "on_each_pair's_order": {"agree": 8, "disagree": 0, "too_close_to_tell": 2}}, "PBEsol against r²SCAN": {"on_each_member's_sign": {"agree": 3, "disagree": 0, "too_close_to_tell": 2}, "on_each_pair's_order": {"agree": 8, "disagree": 0, "too_close_to_tell": 2}, "mean_difference": -0.018, "mean_absolute_difference_as_percent_of_the_mean_size": 7.2, "mean_absolute_difference_in_changes_between_members_as_percent_of_their_mean_size": 5.4}, "RPBE against r²SCAN": {"on_each_member's_sign": {"agree": 3, "disagree": 0, "too_close_to_tell": 2}, "on_each_pair's_order": {"agree": 8, "disagree": 0, "too_close_to_tell": 2}, "mean_difference": 0.0, "mean_absolute_difference_as_percent_of_the_mean_size": 0.0, "mean_absolute_difference_in_changes_between_members_as_percent_of_their_mean_size": 0.0}}}, {"quantity": "activation energy in the easiest direction less the perfect crystal's, in eV", "methods_and_checks": ["r²SCAN forms and saddles in the DFT code, from a learned potential's search, with the other methods as single points on those structures, scaled to their own lattices. They're at 0 K, with one defect in a small periodic cell. Each activation energy counts from the lowest state in its own cell, so a boundary that binds the mover can have a higher one than the crystal and still carry more. H, B, C, N and O were made to travel only as interstitials. This sort missed its lab check, of activation energies in metals. Differences between guests in one metal were off by 0.41 eV, or 148% of their measured size. Differences between metals' self-diffusion were off by 0.50 eV, or 54% of their measured size. Most guests' measurements are of the triple product, which includes segregation, and were compared with the route's top over the guest in the perfect crystal. The median of three of our higher-energy boundaries stood for a polycrystal. Each was taken in its easiest direction, though a real polycrystal needs the harder ones too."], "members": [{"member": "Σ3 (111)[1-10] symmetric tilt boundary", "r²SCAN": -0.02, "PBEsol": -0.04, "RPBE": -0.03}, {"member": "Σ11 (113)[1-10] symmetric tilt boundary", "r²SCAN": -0.39, "PBEsol": -0.4, "RPBE": -0.35}, {"member": "Σ3 (112)[1-10] symmetric tilt boundary", "note": "For Be as an interstitial, or on a site beside an interstitial Cu atom, at the boundary: in this narrow cell it can travel through its periodic image, by a closed row of displaced atoms or by leaving a part of itself behind, which is no lone defect's route. Such forms, and the hops whose proposed paths do so, were set aside. For Be as an interstitial, or on a site beside an interstitial Cu atom, at the boundary: at its highest point along [1-10] the two sides have sheared by 0.7 Å, which one defect couldn't do to a wide boundary, so that barrier may depend on the cell's width.", "r²SCAN": -0.67, "PBEsol": -0.75, "RPBE": -0.63}, {"member": "Σ5 (310)[001] symmetric tilt boundary", "r²SCAN": -1.01, "PBEsol": -1.12, "RPBE": -0.86}, {"member": "Σ5 (210)[001] symmetric tilt boundary", "r²SCAN": -0.85, "PBEsol": -0.97, "RPBE": -0.74}], "agreement": {"margin": 0.05, "all methods": {"on_each_member's_sign": {"agree": 4, "disagree": 0, "too_close_to_tell": 1}, "on_each_pair's_order": {"agree": 10, "disagree": 0}}, "PBEsol against r²SCAN": {"on_each_member's_sign": {"agree": 4, "disagree": 0, "too_close_to_tell": 1}, "on_each_pair's_order": {"agree": 10, "disagree": 0}, "mean_difference": -0.068, "mean_absolute_difference_as_percent_of_the_mean_size": 11.6, "mean_absolute_difference_in_changes_between_members_as_percent_of_their_mean_size": 12.7}, "RPBE against r²SCAN": {"on_each_member's_sign": {"agree": 4, "disagree": 0, "too_close_to_tell": 1}, "on_each_pair's_order": {"agree": 10, "disagree": 0}, "mean_difference": 0.066, "mean_absolute_difference_as_percent_of_the_mean_size": 11.9, "mean_absolute_difference_in_changes_between_members_as_percent_of_their_mean_size": 16.0}}}, {"quantity": "activation energy of that mover's dilute flux in the easiest direction less the perfect crystal's, in eV (with the segregation energy counted)", "methods_and_checks": ["r²SCAN forms and saddles in the DFT code, from a learned potential's search, with the other methods as single points on those structures, scaled to their own lattices. They're at 0 K, with one defect in a small periodic cell. Each activation energy counts from the lowest state in its own cell, so a boundary that binds the mover can have a higher one than the crystal and still carry more. H, B, C, N and O were made to travel only as interstitials. This sort missed its lab check, of activation energies in metals. Differences between guests in one metal were off by 0.41 eV, or 148% of their measured size. Differences between metals' self-diffusion were off by 0.50 eV, or 54% of their measured size. Most guests' measurements are of the triple product, which includes segregation, and were compared with the route's top over the guest in the perfect crystal. The median of three of our higher-energy boundaries stood for a polycrystal. Each was taken in its easiest direction, though a real polycrystal needs the harder ones too."], "members": [{"member": "Σ3 (111)[1-10] symmetric tilt boundary", "r²SCAN": -0.03, "PBEsol": -0.05, "RPBE": -0.03}, {"member": "Σ11 (113)[1-10] symmetric tilt boundary", "r²SCAN": -0.41, "PBEsol": -0.42, "RPBE": -0.36}, {"member": "Σ3 (112)[1-10] symmetric tilt boundary", "note": "For Be as an interstitial, or on a site beside an interstitial Cu atom, at the boundary: in this narrow cell it can travel through its periodic image, by a closed row of displaced atoms or by leaving a part of itself behind, which is no lone defect's route. Such forms, and the hops whose proposed paths do so, were set aside. For Be as an interstitial, or on a site beside an interstitial Cu atom, at the boundary: at its highest point along [1-10] the two sides have sheared by 0.7 Å, which one defect couldn't do to a wide boundary, so that barrier may depend on the cell's width.", "r²SCAN": -0.89, "PBEsol": -0.99, "RPBE": -0.85}, {"member": "Σ5 (310)[001] symmetric tilt boundary", "r²SCAN": -1.52, "PBEsol": -1.66, "RPBE": -1.37}, {"member": "Σ5 (210)[001] symmetric tilt boundary", "r²SCAN": -1.35, "PBEsol": -1.5, "RPBE": -1.23}], "agreement": {"margin": 0.05, "all methods": {"on_each_member's_sign": {"agree": 4, "disagree": 0, "too_close_to_tell": 1}, "on_each_pair's_order": {"agree": 10, "disagree": 0}}, "PBEsol against r²SCAN": {"on_each_member's_sign": {"agree": 4, "disagree": 0, "too_close_to_tell": 1}, "on_each_pair's_order": {"agree": 10, "disagree": 0}, "mean_difference": -0.084, "mean_absolute_difference_as_percent_of_the_mean_size": 10.0, "mean_absolute_difference_in_changes_between_members_as_percent_of_their_mean_size": 10.2}, "RPBE against r²SCAN": {"on_each_member's_sign": {"agree": 4, "disagree": 0, "too_close_to_tell": 1}, "on_each_pair's_order": {"agree": 10, "disagree": 0}, "mean_difference": 0.072, "mean_absolute_difference_as_percent_of_the_mean_size": 8.6, "mean_absolute_difference_in_changes_between_members_as_percent_of_their_mean_size": 9.7}}}]}